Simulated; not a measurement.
{"reaction": "YCp3 + CH3OH → Y(CH3O)Cp2 + CpH", "what": "Protolysis in the gas: the CH3O of CH3OH takes the place of Cp on Y, and that leaves with its H.", "abbreviations": {"CpH": "cyclopentadiene, C5H6", "Cp": "cyclopentadienyl, C5H5"}, "about": "One reaction of two uncharged molecules in the gas. The first is a precursor for atomic layer or chemical vapour deposition, a fragment of one or the product of its earlier exchanges, and the other a co-reactant, etchant, by-product or radical that it may meet. Such reactions run where doses overlap, and are only analogues of those on a surface. The reaction was listed by rule, so the same pair may react faster in another way, and its molecules may never have been made. Each is taken as a monomer, though some, such as BH3 and many of Al's, dimerise. Formulas show which atoms are joined, and no multiple bonds.", "method": {"program": "PySCF 2.15.1, in Gaussian basis sets with density fitting. Elements beyond Kr have scalar-relativistic core potentials, and lighter ones no relativity.", "search": "The learned potential OrbMol-v2 searched each molecule's shapes, conformers and spins. It sought the path from random guesses with the bonds half made, and by drawing the free molecules together, and followed each saddle down on both sides. Isomers of one complex are taken to interconvert freely.", "structures": "The lowest few forms of each molecule and the lowest path's saddles were relaxed in ωB97X-D3(BJ), in def2-TZVP with def2-SVP on C and H. So were that path's intermediates, and the reactants' complex and the deepest one where the potential binds them by over 34 kJ/mol, in one whole spin. That functional also gave the harmonic vibrations (by finite differences), the dipoles, the Mayer bond orders and the Hirshfeld charges, whose free atoms are spherical, spin-restricted Hartree–Fock ones.", "energies": "Single points on those structures in def2-TZVPD, with no counterpoise correction. ωB97M-V is the main method, and each molecule has the spin that is lowest in it. Open shells are unrestricted, and so is a singlet saddle, pair's complex or molecule with a partly filled d shell, where ωB97X-D3(BJ) finds that lower. Those states were tested for stability only in that functional, from which the others start. The d⁰ molecules of Cr, Ru and Os were tested too, unless a doubt says otherwise, but are taken as open shells only where all four functionals prefer that by 8 kJ/mol or more, since exact exchange favours it. Other singlet molecules are restricted and untested. r²SCAN has no exact exchange, and usually puts barriers too low. Spin–orbit coupling is left out, but for the levels of free O, OH and halogen atoms, which are from separate first-order PBE0 runs in our DFT code.", "thermal_terms": "Ideal gases at 1 bar, of rigid rotors with unscaled harmonic vibrations, each in one conformer. The entropy of modes under about 100 cm⁻¹ is damped by Grimme's formula. All the methods share these terms.", "rates": "Transition-state theory from the free reactants over each saddle, with Eckart's tunnelling. That is in series with their meeting, as hard spheres 5 Å across, and with the products' parting, by detailed balance with such a meeting (or for a single product, with its falling apart at kT/h). They're forward rates, in the limit of high pressure, with any complex in a steady state. An error of 10 kJ/mol changes one eightfold at 300 °C. The shared entropies' error can be tenfold too, and isn't in the spread."}, "known_errors": ["Against measurements on small molecules, ωB97M-V missed three of our five marks. Its reaction enthalpies are off by 7 kJ/mol on average (8%) in 27 cases with no transition metal, which passed, and by 20 (24%) in 14 with one, which missed. Its 16 rates of abstraction are off threefold on average, which passed. Its 12 other rates are off twentyfold, and their changes between like cases by 106%, which missed. The worst are its only two of transition metals: Ti(NMe2)4 with NH3 is ten million times too slow, for no known reason, and Fe(CO)4 with H2, which changes spin, 20,000 times too fast. Its 20 activation energies are off by 7 kJ/mol (42%), which missed. In that order CCSD(T), which lacks that Ti case, is off by 6%, 16%, elevenfold, eightfold and 21%. Four more cases have no calculated rate. Nearly all the rates are of silanes and germanes, and none is of Mo, W, Ru, Rh or Ir, nor of an exchange between centres, a silylation, an addition to an oxo or a transfer of O.", "In 47 random cases with a rate, most of them small, a separate search from other random starts gave one over ten times higher in 1 (2%), by 300,000 times, and over ten times lower in 2.", "DFT refines only the potential's lowest saddle for a stage, unless that fails. "], "molecules": {"YCp3": {"spin": "singlet", "reacting_bonds": ["Y–C 2.64 Å, order 0.29; summed over that group's 5 donor atoms, 1.49"], "charges_e": ["Y +0.56"], "dipole_D": 0.02, "symmetry_number": 3}, "CH3OH": {"spin": "singlet", "reacting_bonds": ["H–O 0.96 Å, order 0.98"], "dipole_D": 1.78, "symmetry_number": 1}, "Y(CH3O)Cp2": {"spin": "singlet", "reacting_bonds": ["Y–O 2.03 Å, order 0.87"], "charges_e": ["Y +0.65"], "dipole_D": 0.24, "symmetry_number": 1}, "CpH": {"spin": "singlet", "reacting_bonds": ["H–C 1.11 Å, order 0.92"], "dipole_D": 0.49, "symmetry_number": 2}}, "reaction_enthalpy_at_298_K_kJ_mol": {"ωB97M-V": 17.3, "PW6B95-D3(BJ)": 25.4, "PBE0-D3(BJ)": 15.9, "r²SCAN-D4": 8.7, "range": "16.7 kJ/mol, 99% of their mean size", "signs": "agree"}, "of_which_zero_point_kJ_mol": -6.6, "reaction_entropy_at_298_K_J_mol_K": 60.3, "ωB97M-V_reaction_free_energy_at_1_bar_kJ_mol": {"100 °C": -4.4, "200 °C": -9.2, "300 °C": -13.8, "400 °C": -18.2}, "paths": [{"whole_spin": "singlet", "tries": 208, "path": "The lowest found. A lower one may exist.", "stages": [{"saddle_between": "the reactants' complex and the products' complex, by descents on the potential, whose saddle is like this one", "imaginary_mode_cm-1": "1109i", "enthalpy_over_the_free_reactants_at_298_K_kJ_mol": {"ωB97M-V": 4.2, "PW6B95-D3(BJ)": 12.3, "PBE0-D3(BJ)": -4.2, "r²SCAN-D4": -17.9, "range": "30.2 kJ/mol, 313% of their mean size", "signs": "differ"}, "of_which_zero_point_kJ_mol": -11.5, "entropy_at_298_K_J_mol_K": -150.0, "parting": ["Y–C 2.74 Å, order 0.30; summed over that group's 5 donor atoms, 0.60", "H–O 1.35 Å, order 0.30"], "forming": ["Y–O 2.19 Å, order 0.54", "H–C 1.32 Å, order 0.56"], "charge_on_the_first_reactants_atoms_e": 0.09, "structure_Å": "Y 0.00 0.00 0.00; C -0.16 1.95 1.91; H -1.05 1.43 2.29; C 1.15 1.70 2.30; H 1.48 0.92 2.99; C 2.02 2.59 1.57; H 3.04 2.83 1.88; C 1.14 3.53 0.88; H 1.47 4.36 0.25; C -0.16 3.11 1.04; H -1.05 3.56 0.59; C 0.10 -1.49 2.18; H -0.07 -1.01 3.15; C 1.35 -1.65 1.54; H 2.32 -1.29 1.91; C 1.13 -2.34 0.32; H 1.90 -2.61 -0.40; C -0.25 -2.61 0.21; H -0.74 -3.14 -0.60; C -0.89 -2.08 1.36; H -1.96 -2.14 1.58; C -1.08 1.60 -1.78; H -0.68 2.61 -1.84; C -0.61 0.48 -2.51; H 0.20 0.49 -3.24; C -1.38 -0.64 -2.13; H -1.28 -1.65 -2.53; C -2.34 -0.22 -1.17; H -3.09 -0.85 -0.69; C -2.15 1.17 -0.95; H -2.73 1.80 -0.28; C 2.56 1.44 -1.61; H 1.92 2.20 -2.10; H 3.51 1.94 -1.33; H 2.79 0.65 -2.34; O 1.94 0.90 -0.47; H 2.11 1.75 0.56"}], "lowest_complexes_found": [{"what": "the reactants' complex", "enthalpy_over_the_free_reactants_at_298_K_kJ_mol": {"ωB97M-V": -63.6, "PW6B95-D3(BJ)": -61.9, "PBE0-D3(BJ)": -55.0, "r²SCAN-D4": -61.3, "range": "8.6 kJ/mol, 14% of their mean size", "signs": "agree"}, "entropy_at_298_K_J_mol_K": -143.9, "parting": ["Y–C 2.67 Å, order 0.28; summed over that group's 5 donor atoms, 1.38", "H–O 0.96 Å, order 0.93"], "forming": ["Y–O 2.44 Å, order 0.23", "H–C 2.53 Å, order 0.00"], "charge_on_the_first_reactants_atoms_e": -0.2}]}], "rates": {"°C": [100, 200, 300, 400], "log10_rate_constant_cm3_per_molecule_and_s": {"ωB97M-V": [-14.9, -14.7, -14.5, -14.4], "PW6B95-D3(BJ)": [-16.1, -15.6, -15.3, -15.0], "PBE0-D3(BJ)": [-13.8, -13.8, -13.8, -13.7], "r²SCAN-D4": [-11.9, -12.3, -12.5, -12.7], "range": [4.2, 3.3, 2.8, 2.3]}, "ωB97M-V_log10_chance_per_collision": [-5.6, -5.4, -5.2, -5.1], "ωB97M-V_limited_at_300_°C_by": "a saddle", "ωB97M-V_tunnelling_factor_at_the_highest_saddle": [1.0, 1.0, 1.0, 1.0]}, "run_times": ["search over shapes, conformers and spins, with the learned potential OrbMol-v2, 2 runs (26 to 31 atoms): 114 to 227 s each on 16 vCPUs (AMD EPYC, Intel Xeon).", "ωB97X-D3(BJ) relaxations and vibrations, and single points in four functionals, in PySCF (31 atoms): 5,385 s on 16 vCPUs (AMD EPYC).", "search over shapes, conformers and spins, with the learned potential OrbMol-v2, 2 runs (6 to 11 atoms): 12 to 20 s each on 4 vCPUs (AMD EPYC).", "ωB97X-D3(BJ) relaxations and vibrations, and single points in four functionals, in PySCF, 2 runs (6 to 11 atoms): 31 to 154 s each on 4 vCPUs (AMD EPYC).", "ωB97X-D3(BJ) relaxations and vibrations, and single points in four functionals, in PySCF (26 atoms): 5,791 s on 8 vCPUs (AMD EPYC).", "search for a reaction's path, with the learned potential OrbMol-v2, 2 runs (37 atoms): 2,402 to 3,227 s each on 16 vCPUs (AMD EPYC).", "ωB97X-D3(BJ) saddle search and vibrations, and single points in four functionals, in PySCF (37 atoms): 6,631 s on 16 vCPUs (AMD EPYC).", "ωB97X-D3(BJ) relaxation of a complex, its vibrations, and single points in four functionals, in PySCF (37 atoms): 10,651 s on 16 vCPUs (AMD EPYC)."]}